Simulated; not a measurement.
{"material": "Pmmn CuTe(001) on Pnma MoO₃(100)", "family": "metals on semiconductors and insulators", "design": {"substrate": "MoO3", "film": "CuTe", "fit": 1}, "method": "One abrupt interface between two stoichiometric slabs in vacuum, at 0 K, with the film strained to the substrate. Indices are on the axes of each space group's standard setting. Each crystal was relaxed beforehand in r²SCAN+rVV10 in VASP. The learned potential PET-MAD ranked its faces and endings, and with D3 chose the arrangement, and but for magnetic metals and some other magnets set the film's thinning and inner displacements and each slab's far face, which DFT holds as they are. r²SCAN+rVV10 in our DFT code (PAW, 480 eV, dipole correction) relaxed up to 6 Å on each side of the interface, and the same atoms of each slab alone, for up to three pairs of endings. The values are those of the pair with the highest work of separation less the cost of its two cuts, which is the potential's less what the bare slabs gain in DFT. Band edges are those of the unstrained bulk crystals in HSE06, plus any spin–orbit shift from r²SCAN in VASP, lined up by the atoms' potentials in each slab's middle, and followed to the interface along any field there.", "check_against_measurements": {"summary": "The barriers were compared with published measurements on 249 pairs, whatever face was measured and with a pair's two barriers related by its measured gap, and were 0.45 eV off for electrons and 0.53 for holes (root mean square), with the largest misses on wide gaps. Their differences between two substrates under one metal beat predicting none, though for electrons only narrowly without the gaps of over 5 eV, but those between two metals on one substrate didn't: they were 0.44 eV off against 0.38, though 70% of those measured at 0.2 eV or more had the right sign. The works were compared with those of 62 pairs, mostly from liquid drops on ceramics or glass and then raised by 28% (the median by which the solid metals' calculated surface energies exceed their liquids' measured surface tensions), and were 0.76 J/m² too high on average, most of all on nitrides, SiC and diamond, and their differences were worse than predicting none (1.04 against 0.54 J/m²). The dipole is unchecked. Where two metals' barriers were calculated to differ by 0.65 eV or more, the measured difference was typically a third of that, so a ranking of metals is the calculation's, and may not hold in real contacts. The 25 electron barriers that were calculated at 0.6 eV or less, with 1.5 eV or more for holes, were 0.5 eV too low on average. About a fifth of the library was added after this comparison: most of its magnets, ordered alloys and semimetals, every crystal of over 24 atoms, and those with Pr, Nd or a noble gas. Eleven electron barriers with those metals, seven of them Cr's, were then 0.77 eV off, or 0.43 without Cr on BN, which was 2.2 eV too low. Three more were stopped unfinished.", "properties": {"electron barrier": {"bar": "missed, with an error in a change of substrate of 0.63 eV, against a bar of 0.40 and 1.31 for predicting no change", "least_change_taken_as_resolved": "0.65 eV"}, "hole barrier": {"bar": "missed, with an error in a change of substrate of 0.80 eV, against a bar of 0.40 and 1.71 for predicting no change", "least_change_taken_as_resolved": "0.8 eV"}}, "failed": {"a barrier's change between two metals on one substrate": "an error of 0.44 eV, against a bar of 0.40 and 0.38 for predicting no change", "work of separation": "an error in a change of 1.04 J/m², against a bar of 0.45 and 0.54 for predicting no change"}}, "warnings": ["Nothing tests how far the two crystals would react in time, or whether this interface could be grown. Other faces, endings or oxygen contents can give very different values."], "caution": "Some of these results are doubtful; see the notes after them.", "substrate": {"formula": "MoO3", "space_group": "Pnma", "lattice_lengths_A": [13.616, 3.687, 3.901], "face": "(100)", "cells_in_the_ending": 1, "outer_planes_before_relaxing": "O, MoO at 1.8 Å, O at 2.2 Å", "on_the_relaxed_bare_face": "each element's outermost atom lies at a depth of 0.0 Å for O and 1.7 Å for Mo", "hse06_gap_eV": 3.2, "r2scan_rvv10_gap_without_spin_orbit_coupling_eV": 2.25, "spin_orbit_coupling_included": true, "bare_ionisation_energy_eV": 9.53, "bare_electron_affinity_eV": 6.32}, "film": {"formula": "CuTe", "space_group": "Pmmn", "lattice_lengths_A": [3.195, 3.984, 7.101], "face": "(001)", "cells_in_the_ending": 1, "outer_planes_before_relaxing": "Te, Cu at 1.7 Å, Cu at 2.2 Å", "on_the_relaxed_bare_face": "each element's outermost atom lies at a depth of 0.0 Å for Te and 1.7 Å for Cu", "note": "The lattice lengths are the unstrained crystal's, and the bare levels the strained film's.", "bare_work_function_eV": 4.51}, "fit": "7 cells of CuTe(001) on 6 of MoO₃(100), with [2-10] along [010], in 86.3 Å² and 200 atoms; the film is strained by −0.8% and −2.4% in the plane and +1.6% along its normal", "values": {"electron_barrier_eV": 0.32, "hole_barrier_eV": 2.89, "work_of_separation_J_per_m2": 0.3, "shortest_distance_across_A": 3.04, "interface_dipole_eV": -2.13}, "standard_errors": {"electron_barrier_eV": 0.2, "hole_barrier_eV": 0.2, "interface_dipole_eV": 0.2}, "definitions": {"electron_barrier_eV": "The substrate's conduction edge less the Fermi level.", "hole_barrier_eV": "The Fermi level less the substrate's valence edge.", "work_of_separation_J_per_m2": "The energy to part the interface into two relaxed slabs, with the film still strained.", "shortest_distance_across_A": "The shortest distance between an atom of the substrate and one of the film.", "interface_dipole_eV": "How far joining raises the film's levels against the substrate's, from where a common vacuum level puts them.", "standard_errors": "Rough allowances for tied endings, a field in a slab, charge in r²SCAN's bands or a semimetal's gap on the k-mesh. They aren't statistical, and leave out the method's own error."}, "search": ["the learned potential PET-MAD, with D3's dispersion, relaxed 32 placings, and has a work of separation of 0.35 J/m² for this one", "MoO₃ ends, before relaxing and in one cell of its face, in O, MoO at 1.8 Å, O at 2.2 Å", "CuTe ends, before relaxing and in one cell of its face, in Te, Cu at 1.7 Å, Cu at 2.2 Å"], "other_endings": [], "bonding": "shortest distance across 3.04 Å (Te–O, the film's atom first); contacts within 1.17 times their covalent radii and 0.7 Å of both atoms' shortest: none", "structure": {"cell_A": [[-7.374, 0.0, 0.0], [-3.687, -11.704, 0.0], [0.0, 0.0, 48.0]], "symbols": "O Mo O O O O Mo O O Mo O O O O Mo O O Mo O O O O Mo O O Mo O O O O Mo O O Mo O O O O Mo O O Mo O O O O Mo O O Mo O O O O Mo O O Mo O O O O Mo O O Mo O O O O Mo O O Mo O O O O Mo O O Mo O O O O Mo O O Mo O O O O Mo O O Mo O O O O Mo O O Mo O O O O Mo O O Mo O O O O Mo O O Mo O O O O Mo O O Mo O O O O Mo O O Mo O O O O Mo O Te Cu Cu Te Te Cu Cu Te Te Cu Cu Te Te Cu Cu Te Te Cu Cu Te Te Cu Cu Te Te Cu Cu Te Te Cu Cu Te Te Cu Cu Te Te Cu Cu Te Te Cu Cu Te Te Cu Cu Te Te Cu Cu Te Te Cu Cu Te", "substrate_atoms": 144, "positions_from_the_learned_potential_A": [[-6.45, -7.69, 7.13], [-6.45, -7.52, 8.79], [-6.46, -5.79, 9.0], [-4.61, -7.82, 9.33], [-6.46, -3.9, 11.16], [-4.61, -5.92, 11.46], [-4.61, -4.19, 11.69], [-4.61, -4.04, 13.36], [-6.45, -5.99, 13.95], [-6.45, -6.15, 15.62], [-6.45, -3.98, 15.84], [-4.61, -5.85, 16.15], [-6.45, -5.85, 17.97], [-4.61, -7.72, 18.28], [-4.61, -5.55, 18.5], [-4.61, -5.72, 20.17], [-6.45, -7.67, 20.76], [-6.45, -7.53, 22.42], [-6.45, -5.8, 22.68], [-4.61, -7.82, 22.97], [-6.46, -3.92, 24.91], [-4.61, -5.95, 25.22], [-4.63, -4.22, 25.43], [-4.66, -4.05, 27.11], [-6.45, -3.79, 7.13], [-6.45, -3.62, 8.79], [-6.46, -1.89, 9.0], [-4.61, -3.92, 9.33], [-10.14, -11.7, 11.16], [-4.61, -2.02, 11.46], [-4.61, -0.29, 11.69], [-4.61, -0.13, 13.36], [-6.45, -2.08, 13.95], [-6.45, -2.25, 15.62], [-6.45, -0.08, 15.84], [-4.61, -1.95, 16.15], [-6.45, -1.95, 17.97], [-4.61, -3.82, 18.28], [-4.61, -1.65, 18.5], [-4.61, -1.82, 20.17], [-6.45, -3.77, 20.76], [-6.46, -3.63, 22.42], [-6.46, -1.91, 22.68], [-4.61, -3.92, 22.98], [-6.43, -0.02, 24.92], [-4.6, -2.04, 25.21], [-4.59, -0.31, 25.42], [-4.54, -0.14, 27.1], [-2.77, -7.69, 7.13], [-2.77, -7.52, 8.79], [-2.77, -5.79, 9.0], [-8.3, -7.82, 9.33], [-2.77, -3.9, 11.16], [-8.3, -5.92, 11.46], [-8.3, -4.19, 11.69], [-8.3, -4.04, 13.36], [-2.77, -5.99, 13.95], [-2.77, -6.15, 15.62], [-2.77, -3.98, 15.84], [-8.3, -5.85, 16.15], [-2.77, -5.85, 17.97], [-8.3, -7.72, 18.28], [-8.3, -5.55, 18.5], [-8.3, -5.72, 20.17], [-2.77, -7.67, 20.76], [-2.76, -7.53, 22.42], [-2.77, -5.8, 22.68], [-8.3, -7.82, 22.99], [-2.78, -3.93, 24.91], [-8.3, -5.92, 25.27], [-8.32, -4.19, 25.43], [-8.34, -3.93, 27.1], [-2.77, -3.79, 7.13], [-2.77, -3.62, 8.79], [-2.77, -1.89, 9.0], [-8.3, -3.92, 9.33], [-6.46, -11.7, 11.16], [-0.93, -2.02, 11.46], [-0.92, -0.29, 11.69], [-0.92, -0.13, 13.36], [-2.77, -2.08, 13.95], [-2.77, -2.25, 15.62], [-2.77, -0.08, 15.84], [-0.92, -1.95, 16.15], [-2.77, -1.95, 17.97], [-8.3, -3.82, 18.28], [-0.92, -1.65, 18.5], [-0.92, -1.82, 20.17], [-2.77, -3.77, 20.76], [-2.77, -3.63, 22.42], [-2.76, -1.9, 22.67], [-8.31, -3.93, 22.97], [-2.78, -0.02, 24.83], [-0.93, -2.04, 25.12], [-0.92, -0.31, 25.33], [-0.96, -0.14, 27.01], [-6.45, -11.59, 7.13], [-6.45, -11.42, 8.79], [-6.46, -9.69, 9.0], [-0.93, -0.02, 9.33], [-6.46, -7.8, 11.16], [-4.61, -9.82, 11.46], [-4.61, -8.1, 11.69], [-4.61, -7.94, 13.36], [-6.45, -9.89, 13.95], [-6.45, -10.05, 15.62], [-6.45, -7.89, 15.84], [-4.61, -9.75, 16.15], [-6.45, -9.75, 17.97], [-4.61, -11.62, 18.28], [-4.61, -9.45, 18.5], [-4.61, -9.62, 20.17], [-6.45, -11.57, 20.76], [-6.45, -11.44, 22.42], [-6.45, -9.71, 22.68], [-0.91, -0.01, 23.01], [-6.45, -7.82, 24.91], [-4.61, -9.84, 25.15], [-4.6, -8.12, 25.42], [-4.6, -8.01, 27.1], [-10.14, -11.59, 7.13], [-10.14, -11.42, 8.79], [-10.14, -9.69, 9.0], [-4.61, -0.02, 9.33], [-2.77, -7.8, 11.16], [-8.3, -9.82, 11.46], [-8.3, -8.1, 11.69], [-8.3, -7.94, 13.36], [-10.14, -9.89, 13.95], [-10.14, -10.05, 15.62], [-2.77, -7.89, 15.84], [-8.3, -9.75, 16.15], [-10.14, -9.75, 17.97], [-8.3, -11.62, 18.28], [-8.3, -9.45, 18.5], [-8.3, -9.62, 20.17], [-10.14, -11.57, 20.76], [-10.13, -11.42, 22.41], [-10.13, -9.69, 22.67], [-4.62, -0.02, 22.96], [-2.76, -7.82, 24.92], [-8.29, -9.84, 25.21], [-8.29, -8.11, 25.44], [-8.27, -7.96, 27.11], [-3.57, -0.81, 40.87], [-4.62, -2.48, 39.2], [-8.57, -11.67, 38.63], [-5.94, -1.64, 36.97], [-3.58, -0.81, 33.87], [-4.64, -2.47, 32.18], [-8.57, -11.69, 31.59], [-5.95, -1.67, 29.94], [-5.67, -4.15, 40.87], [-6.73, -5.82, 39.2], [-6.99, -3.31, 38.63], [-8.04, -4.98, 36.97], [-5.67, -4.15, 33.86], [-6.72, -5.83, 32.2], [-7.0, -3.33, 31.62], [-8.06, -5.04, 29.98], [-7.78, -7.5, 40.87], [-8.83, -9.17, 39.2], [-9.1, -6.66, 38.63], [-2.78, -8.33, 36.97], [-7.78, -7.51, 33.88], [-8.8, -9.2, 32.2], [-9.1, -6.69, 31.66], [-2.79, -8.35, 29.99], [-9.89, -10.84, 40.87], [-7.25, -0.81, 39.2], [-3.83, -10.0, 38.63], [-4.88, -11.67, 36.97], [-9.88, -10.85, 33.87], [-7.23, -0.83, 32.21], [-3.83, -10.0, 31.67], [-4.89, -11.67, 30.02], [-0.93, -2.48, 40.87], [-1.99, -4.15, 39.2], [-2.25, -1.64, 38.63], [-3.3, -3.31, 36.97], [-0.93, -2.49, 33.88], [-1.98, -4.16, 32.21], [-2.25, -1.65, 31.67], [-3.27, -3.3, 29.98], [-3.04, -5.83, 40.87], [-4.09, -7.5, 39.2], [-4.35, -4.98, 38.63], [-5.41, -6.66, 36.97], [-3.04, -5.83, 33.88], [-4.12, -7.48, 32.21], [-4.36, -4.97, 31.63], [-5.4, -6.64, 29.96], [-5.15, -9.17, 40.87], [-6.2, -10.84, 39.2], [-6.46, -8.33, 38.63], [-7.52, -10.0, 36.97], [-5.15, -9.17, 33.88], [-6.23, -10.83, 32.21], [-6.46, -8.33, 31.62], [-7.52, -10.0, 29.94]], "relaxed_positions_A": [[-6.45, -7.69, 7.13], [-6.45, -7.52, 8.79], [-6.46, -5.79, 9.0], [-4.61, -7.82, 9.33], [-6.46, -3.9, 11.16], [-4.61, -5.92, 11.46], [-4.61, -4.19, 11.69], [-4.61, -4.04, 13.36], [-6.45, -5.99, 13.95], [-6.45, -6.15, 15.62], [-6.45, -3.98, 15.84], [-4.61, -5.85, 16.15], [-6.45, -5.85, 17.97], [-4.61, -7.72, 18.28], [-4.61, -5.55, 18.5], [-4.61, -5.72, 20.17], [-6.45, -7.67, 20.76], [-6.45, -7.5, 22.42], [-6.45, -5.77, 22.65], [-4.61, -7.8, 22.96], [-6.46, -3.92, 24.76], [-4.62, -5.92, 25.12], [-4.62, -4.16, 25.32], [-4.66, -4.0, 26.99], [-6.45, -3.79, 7.13], [-6.45, -3.62, 8.79], [-6.46, -1.89, 9.0], [-4.61, -3.92, 9.33], [-10.14, -11.7, 11.16], [-4.61, -2.02, 11.46], [-4.61, -0.29, 11.69], [-4.61, -0.13, 13.36], [-6.45, -2.08, 13.95], [-6.45, -2.25, 15.62], [-6.45, -0.08, 15.84], [-4.61, -1.95, 16.15], [-6.45, -1.95, 17.97], [-4.61, -3.82, 18.28], [-4.61, -1.65, 18.5], [-4.61, -1.82, 20.17], [-6.45, -3.77, 20.76], [-6.45, -3.6, 22.42], [-6.45, -1.87, 22.64], [-4.61, -3.9, 22.95], [-6.44, -0.01, 24.76], [-4.61, -2.02, 25.12], [-4.6, -0.26, 25.32], [-4.6, -0.11, 26.99], [-2.77, -7.69, 7.13], [-2.77, -7.52, 8.79], [-2.77, -5.79, 9.0], [-8.3, -7.82, 9.33], [-2.77, -3.9, 11.16], [-8.3, -5.92, 11.46], [-8.3, -4.19, 11.69], [-8.3, -4.04, 13.36], [-2.77, -5.99, 13.95], [-2.77, -6.15, 15.62], [-2.77, -3.98, 15.84], [-8.3, -5.85, 16.15], [-2.77, -5.85, 17.97], [-8.3, -7.72, 18.28], [-8.3, -5.55, 18.5], [-8.3, -5.72, 20.17], [-2.77, -7.67, 20.76], [-2.76, -7.5, 22.42], [-2.77, -5.77, 22.65], [-8.3, -7.79, 22.96], [-2.78, -3.91, 24.78], [-8.3, -5.91, 25.15], [-8.31, -4.15, 25.3], [-8.31, -3.93, 26.96], [-2.77, -3.79, 7.13], [-2.77, -3.62, 8.79], [-2.77, -1.89, 9.0], [-8.3, -3.92, 9.33], [-6.46, -11.7, 11.16], [-0.93, -2.02, 11.46], [-0.92, -0.29, 11.69], [-0.92, -0.13, 13.36], [-2.77, -2.08, 13.95], [-2.77, -2.25, 15.62], [-2.77, -0.08, 15.84], [-0.92, -1.95, 16.15], [-2.77, -1.95, 17.97], [-8.3, -3.82, 18.28], [-0.92, -1.65, 18.5], [-0.92, -1.82, 20.17], [-2.77, -3.77, 20.76], [-2.77, -3.6, 22.42], [-2.76, -1.87, 22.65], [-8.3, -3.9, 22.96], [-2.77, -0.01, 24.77], [-0.92, -2.01, 25.06], [-0.91, -0.26, 25.28], [-0.88, -0.11, 26.95], [-6.45, -11.59, 7.13], [-6.45, -11.42, 8.79], [-6.46, -9.69, 9.0], [-0.93, -0.02, 9.33], [-6.46, -7.8, 11.16], [-4.61, -9.82, 11.46], [-4.61, -8.1, 11.69], [-4.61, -7.94, 13.36], [-6.45, -9.89, 13.95], [-6.45, -10.05, 15.62], [-6.45, -7.89, 15.84], [-4.61, -9.75, 16.15], [-6.45, -9.75, 17.97], [-4.61, -11.62, 18.28], [-4.61, -9.45, 18.5], [-4.61, -9.62, 20.17], [-6.45, -11.57, 20.76], [-6.45, -11.4, 22.42], [-6.46, -9.67, 22.65], [-0.92, 0.01, 22.95], [-6.45, -7.81, 24.78], [-4.61, -9.82, 25.08], [-4.6, -8.07, 25.31], [-4.6, -7.94, 26.98], [-10.14, -11.59, 7.13], [-10.14, -11.42, 8.79], [-10.14, -9.69, 9.0], [-4.61, -0.02, 9.33], [-2.77, -7.8, 11.16], [-8.3, -9.82, 11.46], [-8.3, -8.1, 11.69], [-8.3, -7.94, 13.36], [-10.14, -9.89, 13.95], [-10.14, -10.05, 15.62], [-2.77, -7.89, 15.84], [-8.3, -9.75, 16.15], [-10.14, -9.75, 17.97], [-8.3, -11.62, 18.28], [-8.3, -9.45, 18.5], [-8.3, -9.62, 20.17], [-10.14, -11.57, 20.76], [-10.13, -11.4, 22.42], [-10.13, -9.67, 22.65], [-4.61, 0.0, 22.95], [-2.76, -7.81, 24.79], [-8.29, -9.81, 25.13], [-8.28, -8.06, 25.33], [-8.27, -7.9, 27.0], [-3.56, -0.81, 41.04], [-4.62, -2.48, 39.37], [-8.57, -11.68, 38.81], [-5.94, -1.64, 37.14], [-3.56, -0.81, 33.83], [-4.65, -2.46, 32.14], [-8.57, -11.68, 31.54], [-5.97, -1.65, 29.88], [-5.67, -4.16, 41.04], [-6.73, -5.83, 39.37], [-6.99, -3.32, 38.81], [-8.04, -4.99, 37.14], [-5.67, -4.15, 33.83], [-6.72, -5.83, 32.15], [-6.99, -3.33, 31.57], [-8.08, -5.02, 29.92], [-7.78, -7.5, 41.04], [-8.83, -9.17, 39.37], [-9.09, -6.66, 38.81], [-2.78, -8.33, 37.14], [-7.8, -7.5, 33.83], [-8.8, -9.2, 32.15], [-9.1, -6.69, 31.6], [-2.8, -8.34, 29.92], [-9.89, -10.85, 41.04], [-7.25, -0.81, 39.37], [-3.83, -10.0, 38.81], [-4.88, -11.68, 37.14], [-9.9, -10.84, 33.83], [-7.23, -0.83, 32.16], [-3.83, -10.0, 31.62], [-4.89, -11.67, 29.97], [-0.93, -2.49, 41.04], [-1.99, -4.16, 39.37], [-2.25, -1.64, 38.81], [-3.3, -3.32, 37.14], [-0.94, -2.48, 33.84], [-1.98, -4.16, 32.15], [-2.25, -1.64, 31.62], [-3.26, -3.29, 29.91], [-3.04, -5.83, 41.04], [-4.09, -7.5, 39.37], [-4.35, -4.99, 38.81], [-5.41, -6.66, 37.14], [-3.04, -5.82, 33.83], [-4.13, -7.47, 32.15], [-4.36, -4.96, 31.57], [-5.38, -6.64, 29.9], [-5.14, -9.17, 41.04], [-6.2, -10.85, 39.37], [-6.46, -8.33, 38.81], [-7.52, -10.0, 37.14], [-5.13, -9.16, 33.84], [-6.24, -10.81, 32.16], [-6.47, -8.32, 31.56], [-7.51, -9.99, 29.88]], "largest_force_eV_per_A": 0.226}, "notes_on_the_results": {"known_limit": "Against measurements of liquid metals on crystals with a gap, this method's works of separation did worse than predicting no change. They are those of ideal, clean faces, and can be many times the measured ones, above all on diamond, SiC and nitrides. ", "warnings": ["The Fermi level has reached r²SCAN's own conduction band, whose carriers hold it back, so the barriers are less sure. The edges are read just behind the relaxed atoms."]}, "run_times": ["structure search with the learned potential PET-MAD and D3 (200 atoms): 725 s on 16 vCPUs (AMD EPYC).", "r²SCAN+rVV10 potentials and edges of a bulk crystal in our DFT code (16 atoms): 6 s on 16 vCPUs (AMD EPYC).", "HSE06 band edges of a bulk crystal in our DFT code (16 atoms): 13 s on 16 vCPUs (Intel Xeon).", "r²SCAN+rVV10 relaxation of a slab in our DFT code, 3 runs (56 to 200 atoms): 47 to 2,085 s each on 16 vCPUs (AMD EPYC, Intel Xeon).", "r²SCAN+rVV10 single point of a slab in our DFT code (200 atoms): 467 s on 60 vCPUs (AMD EPYC).", "r²SCAN+rVV10 single point of a slab in our DFT code, 2 runs (56 to 144 atoms): 97 to 240 s each on 16 vCPUs (AMD EPYC, Intel Xeon)."]}